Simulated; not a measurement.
{"material": "P6₃/mcm Nb₅N₆(10-10) on Fd-3m Si(100)", "family": "metals on semiconductors and insulators", "design": {"substrate": "Si", "film": "Nb5N6", "fit": 1}, "method": "One abrupt interface between two stoichiometric slabs in vacuum, at 0 K, with the film strained to the substrate. Indices are on the axes of each space group's standard setting. Each crystal was relaxed beforehand in r²SCAN+rVV10 in VASP. The learned potential PET-MAD ranked its faces and endings, and with D3 chose the arrangement, and but for magnetic metals and some other magnets set the film's thinning and inner displacements and each slab's far face, which DFT holds as they are. r²SCAN+rVV10 in our DFT code (PAW, 480 eV, dipole correction) relaxed up to 6 Å on each side of the interface, and the same atoms of each slab alone, for up to three pairs of endings. The values are those of the pair with the highest work of separation less the cost of its two cuts, which is the potential's less what the bare slabs gain in DFT. Band edges are those of the unstrained bulk crystals in HSE06, plus any spin–orbit shift from r²SCAN in VASP, lined up by the atoms' potentials in each slab's middle, and followed to the interface along any field there.", "check_against_measurements": {"summary": "The barriers were compared with published measurements on 249 pairs, whatever face was measured and with a pair's two barriers related by its measured gap, and were 0.45 eV off for electrons and 0.53 for holes (root mean square), with the largest misses on wide gaps. Their differences between two substrates under one metal beat predicting none, though for electrons only narrowly without the gaps of over 5 eV, but those between two metals on one substrate didn't: they were 0.44 eV off against 0.38, though 70% of those measured at 0.2 eV or more had the right sign. The works were compared with those of 62 pairs, mostly from liquid drops on ceramics or glass and then raised by 28% (the median by which the solid metals' calculated surface energies exceed their liquids' measured surface tensions), and were 0.76 J/m² too high on average, most of all on nitrides, SiC and diamond, and their differences were worse than predicting none (1.04 against 0.54 J/m²). The dipole is unchecked. Where two metals' barriers were calculated to differ by 0.65 eV or more, the measured difference was typically a third of that, so a ranking of metals is the calculation's, and may not hold in real contacts. The 25 electron barriers that were calculated at 0.6 eV or less, with 1.5 eV or more for holes, were 0.5 eV too low on average. About a fifth of the library was added after this comparison: most of its magnets, ordered alloys and semimetals, every crystal of over 24 atoms, and those with Pr, Nd or a noble gas. Eleven electron barriers with those metals, seven of them Cr's, were then 0.77 eV off, or 0.43 without Cr on BN, which was 2.2 eV too low. Three more were stopped unfinished.", "properties": {"electron barrier": {"bar": "missed, with an error in a change of substrate of 0.63 eV, against a bar of 0.40 and 1.31 for predicting no change", "least_change_taken_as_resolved": "0.65 eV"}, "hole barrier": {"bar": "missed, with an error in a change of substrate of 0.80 eV, against a bar of 0.40 and 1.71 for predicting no change", "least_change_taken_as_resolved": "0.8 eV"}}, "failed": {"a barrier's change between two metals on one substrate": "an error of 0.44 eV, against a bar of 0.40 and 0.38 for predicting no change", "work of separation": "an error in a change of 1.04 J/m², against a bar of 0.45 and 0.54 for predicting no change"}}, "known_limit": "Against measurements of liquid metals on crystals with a gap, this method's works of separation did worse than predicting no change. They are those of ideal, clean faces, and can be many times the measured ones, above all on diamond, SiC and nitrides. Our DFT code often warns that a k-mesh, which is shifted off Γ, lacks the crystal's symmetry. For 107 bulk crystals with that warning, the HSE06 gaps were within 0.1 eV of VASP's. Its effect on the slabs is untested.", "warnings": ["Nothing tests how far the two crystals would react in time, or whether this interface could be grown. Other faces, endings or oxygen contents can give very different values."], "caution": "Some of these results are doubtful; see the notes after them.", "substrate": {"formula": "Si", "space_group": "Fd-3m", "lattice_lengths_A": [5.431, 5.431, 5.431], "face": "(100)", "cells_in_the_ending": 1, "outer_planes_before_relaxing": "Si, Si at 1.4 Å, Si at 2.7 Å", "hse06_gap_eV": 1.12, "r2scan_rvv10_gap_without_spin_orbit_coupling_eV": 0.72, "spin_orbit_coupling_included": false, "bare_ionisation_energy_eV": 5.27, "bare_electron_affinity_eV": 4.16}, "film": {"formula": "Nb5N6", "space_group": "P6_3/mcm", "lattice_lengths_A": [5.2, 5.2, 10.387], "face": "(10-10)", "cells_in_the_ending": 1, "outer_planes_before_relaxing": "Nb₄N₄, Nb₄N₄ at 1.5 Å", "on_the_relaxed_bare_face": "each element's outermost atom lies at a depth of 0.0 Å for N and 0.1 Å for Nb", "note": "The lattice lengths are the unstrained crystal's, and the bare levels the strained film's.", "bare_work_function_eV": 3.49}, "fit": "1 cell of Nb₅N₆(10-10) on 4 of Si(100), with [1-210] along [001], in 59.0 Å² and 142 atoms; the film is strained by +4.6% and +4.5% in the plane and −2.4% along its normal", "values": {"electron_barrier_eV": 0.47, "hole_barrier_eV": 0.65, "work_of_separation_J_per_m2": 2.92, "shortest_distance_across_A": 1.8, "interface_dipole_eV": -1.14}, "standard_errors": {}, "definitions": {"electron_barrier_eV": "The substrate's conduction edge less the Fermi level.", "hole_barrier_eV": "The Fermi level less the substrate's valence edge.", "work_of_separation_J_per_m2": "The energy to part the interface into two relaxed slabs, with the film still strained.", "shortest_distance_across_A": "The shortest distance between an atom of the substrate and one of the film.", "interface_dipole_eV": "How far joining raises the film's levels against the substrate's, from where a common vacuum level puts them."}, "search": ["the learned potential PET-MAD, with D3's dispersion, relaxed 30 placings of 3 pairs of endings, and has a work of separation of 2.83 J/m² for this one", "Si ends, before relaxing and in one cell of its face, in Si, Si at 1.4 Å, Si at 2.7 Å", "Nb₅N₆ ends, before relaxing and in one cell of its face, in Nb₄N₄, Nb₄N₄ at 1.5 Å", "the far face of Si, away from the interface, is capped with hydrogen, which the count of atoms includes"], "other_endings": ["in the same DFT with Nb₅N₆ ending in Nb₂N₄, Nb₄N₄ at 1.5 Å, Nb₄N₄ at 3.0 Å, which ranks 0.36 J/m² behind: electron barrier 0.62 eV, hole barrier 0.49 eV, dipole −0.77 eV and work of separation 2.52 J/m², with a bare work function of 4.01 eV for Nb₅N₆ and N–Si nearest across (its joined cell's furthest atom, of Si, moved 0.91 Å; less sure, for states deep in a bare slab's gap)", "in the same DFT with Nb₅N₆ ending in NbN₂, Nb₄N₄ at 1.5 Å, Nb₄N₄ at 3.0 Å (the cut goes through a plane of Nb₂N₄, and leaves it partly filled, with NbN₂), which ranks 0.48 J/m² behind: electron barrier 0.60 eV, hole barrier 0.51 eV, dipole −0.89 eV and work of separation 2.29 J/m², with a bare work function of 3.87 eV for Nb₅N₆ and N–Si nearest across (its joined cell's furthest atom, of Si, moved 0.76 Å; less sure, for states deep in a bare slab's gap)"], "bonding": "shortest distance across 1.80 Å (N–Si, the film's atom first); contacts within 1.17 times their covalent radii and 0.7 Å of both atoms' shortest: N–Si 3.4 per nm² at 1.80 Å, Nb–Si 6.8 per nm² at 2.61–2.66 Å", "structure": {"cell_A": [[3.84, 3.84, 0.0], [-7.681, 7.681, 0.0], [0.0, 0.0, 50.4]], "symbols": "Si Si Si Si Si Si Si Si Si Si Si Si Si Si Si Si Si H H Si Si Si Si Si Si Si Si Si Si Si Si Si Si Si Si Si H H Si Si Si Si Si Si Si Si Si Si Si Si Si Si Si Si Si H H Si Si Si Si Si Si Si Si Si Si Si Si Si Si Si Si Si H H Nb Nb N N N N Nb Nb Nb Nb N N N N N N N N Nb Nb Nb Nb Nb Nb N N N N Nb Nb Nb Nb N N N N N N N N Nb Nb Nb Nb Nb Nb N N N N Nb Nb Nb Nb N N N N N N N N Nb Nb Nb Nb", "substrate_atoms": 76, "positions_from_the_learned_potential_A": [[-1.92, 6.06, 8.42], [-3.84, 5.74, 9.71], [0.0, 7.66, 11.07], [-1.92, 3.84, 12.43], [-1.92, 5.76, 13.78], [-3.84, 5.76, 15.14], [-3.84, 3.84, 16.5], [-1.92, 3.84, 17.85], [-1.92, 5.76, 19.21], [-3.84, 5.76, 20.57], [-3.84, 3.84, 21.93], [-1.92, 3.84, 23.28], [-1.92, 5.76, 24.64], [-3.84, 5.76, 26.02], [0.01, 7.6, 27.32], [-1.96, 3.8, 28.75], [-2.42, 5.77, 29.89], [-1.93, 7.53, 8.2], [-1.92, 5.5, 7.05], [-5.76, 6.06, 8.42], [-3.84, 9.58, 9.71], [-3.84, 7.66, 11.07], [-1.92, 7.68, 12.43], [-5.76, 5.76, 13.78], [-3.84, 9.6, 15.14], [-3.84, 7.68, 16.5], [-1.92, 7.68, 17.85], [-5.76, 5.76, 19.21], [-3.84, 9.6, 20.57], [-3.84, 7.68, 21.93], [-1.92, 7.68, 23.28], [-5.76, 5.76, 24.64], [-3.84, 9.64, 25.97], [-3.85, 7.75, 27.32], [-1.92, 7.68, 28.63], [-5.26, 5.74, 29.88], [-5.77, 7.53, 8.2], [-1.92, 9.34, 7.05], [1.92, 2.22, 8.42], [-0.0, 1.9, 9.71], [-3.84, 11.5, 11.07], [-5.76, 7.68, 12.43], [-5.76, 9.6, 13.78], [0.0, 1.92, 15.14], [0.0, 0.0, 16.5], [-5.76, 7.68, 17.85], [-5.76, 9.6, 19.21], [0.0, 1.92, 20.57], [-7.68, 7.68, 21.93], [-5.76, 7.68, 23.28], [-5.76, 9.6, 24.64], [-0.0, 1.91, 26.02], [-7.67, 7.67, 27.39], [-5.73, 7.71, 28.75], [1.6, 1.95, 30.09], [1.91, 3.69, 8.2], [-5.76, 9.34, 7.05], [-1.92, 2.22, 8.42], [-0.0, 5.74, 9.71], [0.0, 3.82, 11.07], [1.92, 3.84, 12.43], [1.92, 5.76, 13.78], [0.0, 5.76, 15.14], [0.0, 3.84, 16.5], [1.92, 3.84, 17.85], [-1.92, 1.92, 19.21], [0.0, 5.76, 20.57], [0.0, 3.84, 21.93], [1.92, 3.84, 23.28], [1.92, 5.76, 24.64], [-0.0, 5.72, 25.97], [-0.01, 3.84, 27.39], [1.92, 3.83, 28.75], [-1.61, 1.88, 30.09], [-1.93, 3.69, 8.2], [1.92, 5.5, 7.05], [-3.37, 10.08, 43.33], [-0.5, 5.27, 43.32], [1.49, 5.33, 43.35], [-5.33, 10.02, 43.34], [-3.42, 8.11, 43.35], [-0.43, 7.24, 43.34], [-5.16, 8.28, 42.06], [-2.54, 3.22, 42.05], [-1.93, 7.68, 42.17], [1.91, 3.85, 42.17], [-0.28, 3.56, 42.02], [-5.5, 6.02, 42.02], [-2.2, 5.48, 42.02], [-7.41, 7.94, 42.02], [-5.52, 9.82, 40.6], [-0.24, 7.43, 40.6], [-3.61, 7.91, 40.6], [1.67, 5.52, 40.6], [-3.84, 5.75, 40.49], [-0.01, 1.91, 40.49], [-0.6, 5.16, 40.52], [-3.25, 10.19, 40.52], [-5.11, 8.32, 39.08], [-2.57, 3.18, 39.08], [-0.36, 3.48, 39.1], [-7.33, 8.02, 39.1], [-5.41, 6.11, 39.1], [-2.27, 5.4, 39.1], [-3.22, 10.23, 37.67], [-0.63, 5.12, 37.66], [-3.84, 5.76, 37.6], [-0.0, 1.91, 37.6], [1.63, 5.46, 37.58], [-3.54, 7.95, 37.59], [-0.31, 7.39, 37.58], [2.2, 2.21, 37.59], [0.26, 0.28, 36.21], [-2.2, 5.48, 36.21], [-5.48, 6.03, 36.22], [-0.27, 3.54, 36.2], [-1.92, 7.67, 36.24], [1.91, 3.83, 36.16], [-2.53, 3.21, 36.12], [-5.15, 8.29, 36.13], [-3.22, 10.23, 34.72], [-0.63, 5.11, 34.71], [1.57, 5.41, 34.68], [-5.42, 9.93, 34.69], [-3.51, 8.04, 34.75], [-0.33, 7.31, 34.75], [-5.17, 8.25, 33.27], [-2.52, 3.26, 33.27], [-1.92, 7.67, 33.31], [1.91, 3.83, 33.26], [-0.3, 3.65, 33.09], [-5.54, 6.02, 33.23], [-2.15, 5.48, 33.23], [-7.39, 7.85, 33.09], [-5.48, 9.87, 31.78], [-0.31, 7.47, 31.91], [-3.54, 7.88, 31.91], [1.64, 5.48, 31.77], [-3.85, 5.75, 32.08], [-0.01, 1.91, 32.08], [-0.57, 5.47, 31.78], [-3.27, 9.88, 31.78]], "relaxed_positions_A": [[-1.92, 6.06, 8.42], [-3.84, 5.74, 9.71], [0.0, 7.66, 11.07], [-1.92, 3.84, 12.43], [-1.92, 5.76, 13.78], [-3.84, 5.76, 15.14], [-3.84, 3.84, 16.5], [-1.92, 3.84, 17.85], [-1.92, 5.76, 19.21], [-3.84, 5.76, 20.57], [-3.84, 3.84, 21.93], [-1.92, 3.84, 23.28], [-1.92, 5.76, 24.64], [-3.84, 5.76, 26.01], [-0.0, 7.61, 27.31], [-1.98, 3.82, 28.75], [-2.3, 5.79, 29.93], [-1.93, 7.53, 8.2], [-1.92, 5.5, 7.05], [-5.76, 6.06, 8.42], [-3.84, 9.58, 9.71], [-3.84, 7.66, 11.07], [-1.92, 7.68, 12.43], [-5.76, 5.76, 13.78], [-3.84, 9.6, 15.14], [-3.84, 7.68, 16.5], [-1.92, 7.68, 17.85], [-5.76, 5.76, 19.21], [-3.84, 9.6, 20.57], [-3.84, 7.68, 21.93], [-1.92, 7.68, 23.28], [-5.76, 5.76, 24.64], [-3.84, 9.65, 25.98], [-3.84, 7.74, 27.31], [-1.92, 7.68, 28.63], [-5.39, 5.73, 29.93], [-5.77, 7.53, 8.2], [-1.92, 9.34, 7.05], [1.92, 2.22, 8.42], [-0.0, 1.9, 9.71], [-3.84, 11.5, 11.07], [-5.76, 7.68, 12.43], [-5.76, 9.6, 13.78], [0.0, 1.92, 15.14], [0.0, 0.0, 16.5], [-5.76, 7.68, 17.85], [-5.76, 9.6, 19.21], [0.0, 1.92, 20.57], [-7.68, 7.68, 21.93], [-5.76, 7.68, 23.28], [-5.76, 9.6, 24.64], [-0.0, 1.92, 26.03], [-7.66, 7.69, 27.41], [-5.7, 7.7, 28.75], [1.73, 1.93, 30.12], [1.91, 3.69, 8.2], [-5.76, 9.34, 7.05], [-1.92, 2.22, 8.42], [-0.0, 5.74, 9.71], [0.0, 3.82, 11.07], [1.92, 3.84, 12.43], [1.92, 5.76, 13.78], [0.0, 5.76, 15.14], [0.0, 3.84, 16.5], [1.92, 3.84, 17.85], [-1.92, 1.92, 19.21], [0.0, 5.76, 20.57], [0.0, 3.84, 21.93], [1.92, 3.84, 23.28], [1.92, 5.76, 24.64], [-0.0, 5.71, 25.98], [-0.02, 3.83, 27.41], [1.92, 3.84, 28.78], [-1.73, 1.9, 30.12], [-1.93, 3.69, 8.2], [1.92, 5.5, 7.05], [-3.37, 10.09, 43.38], [-0.5, 5.27, 43.38], [1.49, 5.33, 43.4], [-5.33, 10.02, 43.39], [-3.42, 8.11, 43.4], [-0.43, 7.25, 43.39], [-5.16, 8.28, 42.11], [-2.54, 3.22, 42.11], [-1.93, 7.68, 42.22], [1.91, 3.85, 42.22], [-0.27, 3.57, 42.07], [-5.49, 6.02, 42.07], [-2.2, 5.48, 42.07], [-7.41, 7.94, 42.07], [-5.52, 9.82, 40.66], [-0.24, 7.43, 40.65], [-3.61, 7.92, 40.66], [1.67, 5.52, 40.65], [-3.84, 5.75, 40.55], [-0.0, 1.91, 40.54], [-0.6, 5.16, 40.58], [-3.25, 10.19, 40.58], [-5.11, 8.32, 39.13], [-2.57, 3.19, 39.13], [-0.35, 3.48, 39.15], [-7.33, 8.02, 39.16], [-5.41, 6.11, 39.16], [-2.27, 5.4, 39.15], [-3.21, 10.23, 37.72], [-0.63, 5.12, 37.71], [-3.84, 5.76, 37.65], [0.0, 1.92, 37.65], [1.63, 5.46, 37.63], [-3.54, 7.96, 37.64], [-0.31, 7.39, 37.64], [2.2, 2.21, 37.64], [0.25, 0.29, 36.25], [-2.21, 5.49, 36.26], [-5.48, 6.02, 36.26], [-0.26, 3.54, 36.24], [-1.92, 7.68, 36.28], [1.92, 3.84, 36.14], [-2.53, 3.25, 36.18], [-5.16, 8.26, 36.18], [-3.21, 10.22, 34.77], [-0.64, 5.13, 34.77], [1.56, 5.46, 34.73], [-5.4, 9.89, 34.73], [-3.47, 8.01, 34.79], [-0.38, 7.34, 34.79], [-5.2, 8.21, 33.32], [-2.49, 3.3, 33.31], [-1.92, 7.68, 33.23], [1.92, 3.84, 33.35], [-0.27, 3.64, 33.15], [-5.53, 6.03, 33.28], [-2.15, 5.48, 33.28], [-7.41, 7.87, 33.15], [-5.5, 9.84, 31.85], [-0.25, 7.5, 31.93], [-3.6, 7.86, 31.93], [1.65, 5.51, 31.85], [-3.84, 5.76, 32.1], [-0.0, 1.92, 32.07], [-0.53, 5.48, 31.84], [-3.31, 9.87, 31.84]], "largest_force_eV_per_A": 0.056}, "notes_on_the_results": {"warnings": ["Alone, the slab of Si has states deep in its gap, as a face that isn't fully reconstructed does. Its bare levels, the dipole and the work may therefore be far from a real surface's, and so may the line-up where the crystals hardly bond."]}, "run_times": ["structure search with the learned potential PET-MAD and D3 (142 atoms): 316 s on 16 vCPUs (AMD EPYC).", "r²SCAN+rVV10 potentials and edges of a bulk crystal in our DFT code (2 atoms): 5 s on 16 vCPUs (Intel Xeon).", "HSE06 band edges of a bulk crystal in our DFT code (2 atoms): 6 s on 16 vCPUs (Intel Xeon).", "r²SCAN+rVV10 relaxation of a slab in our DFT code, 7 runs (66 to 142 atoms): 64 to 803 s each on 16 vCPUs (AMD EPYC, Intel Xeon).", "r²SCAN+rVV10 single point of a slab in our DFT code, 7 runs (66 to 142 atoms): 50 to 759 s each on 16 vCPUs (AMD EPYC)."]}